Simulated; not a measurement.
{"material": "Pnma TiB(101) on P-3m1 HfS₂(0001)", "family": "metals on semiconductors and insulators", "design": {"substrate": "HfS2", "film": "TiB", "fit": 1}, "method": "One abrupt interface between two stoichiometric slabs in vacuum, at 0 K, with the film strained to the substrate. Indices are on the axes of each space group's standard setting. Each crystal was relaxed beforehand in r²SCAN+rVV10 in VASP. The learned potential PET-MAD ranked its faces and endings, and with D3 chose the arrangement, and but for magnetic metals and some other magnets set the film's thinning and inner displacements and each slab's far face, which DFT holds as they are. r²SCAN+rVV10 in our DFT code (PAW, 480 eV, dipole correction) relaxed up to 6 Å on each side of the interface, and the same atoms of each slab alone, for up to three pairs of endings. The values are those of the pair with the highest work of separation less the cost of its two cuts, which is the potential's less what the bare slabs gain in DFT. Band edges are those of the unstrained bulk crystals in HSE06, plus any spin–orbit shift from r²SCAN in VASP, lined up by the atoms' potentials in each slab's middle, and followed to the interface along any field there.", "check_against_measurements": {"summary": "The barriers were compared with published measurements on 249 pairs, whatever face was measured and with a pair's two barriers related by its measured gap, and were 0.45 eV off for electrons and 0.53 for holes (root mean square), with the largest misses on wide gaps. Their differences between two substrates under one metal beat predicting none, though for electrons only narrowly without the gaps of over 5 eV, but those between two metals on one substrate didn't: they were 0.44 eV off against 0.38, though 70% of those measured at 0.2 eV or more had the right sign. The works were compared with those of 62 pairs, mostly from liquid drops on ceramics or glass and then raised by 28% (the median by which the solid metals' calculated surface energies exceed their liquids' measured surface tensions), and were 0.76 J/m² too high on average, most of all on nitrides, SiC and diamond, and their differences were worse than predicting none (1.04 against 0.54 J/m²). The dipole is unchecked. Where two metals' barriers were calculated to differ by 0.65 eV or more, the measured difference was typically a third of that, so a ranking of metals is the calculation's, and may not hold in real contacts. The 25 electron barriers that were calculated at 0.6 eV or less, with 1.5 eV or more for holes, were 0.5 eV too low on average. About a fifth of the library was added after this comparison: most of its magnets, ordered alloys and semimetals, every crystal of over 24 atoms, and those with Pr, Nd or a noble gas. Eleven electron barriers with those metals, seven of them Cr's, were then 0.77 eV off, or 0.43 without Cr on BN, which was 2.2 eV too low. Three more were stopped unfinished.", "properties": {"electron barrier": {"bar": "missed, with an error in a change of substrate of 0.63 eV, against a bar of 0.40 and 1.31 for predicting no change", "least_change_taken_as_resolved": "0.65 eV"}, "hole barrier": {"bar": "missed, with an error in a change of substrate of 0.80 eV, against a bar of 0.40 and 1.71 for predicting no change", "least_change_taken_as_resolved": "0.8 eV"}}, "failed": {"a barrier's change between two metals on one substrate": "an error of 0.44 eV, against a bar of 0.40 and 0.38 for predicting no change", "work of separation": "an error in a change of 1.04 J/m², against a bar of 0.45 and 0.54 for predicting no change"}}, "known_limit": "Against measurements of liquid metals on crystals with a gap, this method's works of separation did worse than predicting no change. They are those of ideal, clean faces, and can be many times the measured ones, above all on diamond, SiC and nitrides.", "warnings": ["Nothing tests how far the two crystals would react in time, or whether this interface could be grown. Other faces, endings or oxygen contents can give very different values."], "caution": "Some of these results are doubtful; see the notes after them.", "substrate": {"formula": "HfS2", "space_group": "P-3m1", "lattice_lengths_A": [3.63, 3.63, 5.885], "face": "(0001)", "cells_in_the_ending": 1, "outer_planes_before_relaxing": "S, Hf at 1.4 Å, S at 2.9 Å", "on_the_relaxed_bare_face": "each element's outermost atom lies at a depth of 0.0 Å for S and 1.4 Å for Hf", "hse06_gap_eV": 1.85, "r2scan_rvv10_gap_without_spin_orbit_coupling_eV": 1.33, "spin_orbit_coupling_included": true, "bare_ionisation_energy_eV": 6.81, "bare_electron_affinity_eV": 4.96}, "film": {"formula": "TiB", "space_group": "Pnma", "lattice_lengths_A": [6.101, 3.047, 4.554], "face": "(101)", "cells_in_the_ending": 1, "outer_planes_before_relaxing": "Ti, Ti at 0.4 Å, TiB at 1.4 Å, B at 1.8 Å", "on_the_relaxed_bare_face": "each element's outermost atom lies at a depth of 0.0 Å for Ti and 1.5 Å for B", "note": "The lattice lengths are the unstrained crystal's, and the bare levels the strained film's.", "bare_work_function_eV": 3.89}, "fit": "2 cells of TiB(101) on 4 of HfS₂(0001), with [010] along [1-100], in 45.6 Å² and 112 atoms; the film is strained by +3.2% and −4.6% in the plane and +0.6% along its normal", "values": {"electron_barrier_eV": 0.24, "hole_barrier_eV": 1.61, "work_of_separation_J_per_m2": 2.35, "shortest_distance_across_A": 2.3, "interface_dipole_eV": -1.31}, "standard_errors": {"electron_barrier_eV": 0.2, "hole_barrier_eV": 0.2, "interface_dipole_eV": 0.2}, "definitions": {"electron_barrier_eV": "The substrate's conduction edge less the Fermi level.", "hole_barrier_eV": "The Fermi level less the substrate's valence edge.", "work_of_separation_J_per_m2": "The energy to part the interface into two relaxed slabs, with the film still strained.", "shortest_distance_across_A": "The shortest distance between an atom of the substrate and one of the film.", "interface_dipole_eV": "How far joining raises the film's levels against the substrate's, from where a common vacuum level puts them.", "standard_errors": "Rough allowances for tied endings, a field in a slab, charge in r²SCAN's bands or a semimetal's gap on the k-mesh. They aren't statistical, and leave out the method's own error."}, "search": ["the learned potential PET-MAD, with D3's dispersion, relaxed 30 placings of 3 pairs of endings, and has a work of separation of 2.76 J/m² for this one", "HfS₂ ends, before relaxing and in one cell of its face, in S, Hf at 1.4 Å, S at 2.9 Å", "TiB ends, before relaxing and in one cell of its face, in Ti, Ti at 0.4 Å, TiB at 1.4 Å, B at 1.8 Å"], "other_endings": ["in the same DFT with TiB ending in Ti, TiB at 1.0 Å, B at 1.4 Å, B₂ at 2.0 Å, which ranks 0.31 J/m² behind: electron barrier 0.24 eV, hole barrier 1.60 eV, dipole −2.05 eV and work of separation 2.07 J/m², with a bare work function of 3.15 eV for TiB and Ti–S nearest across (its joined cell's furthest atom, of S, moved 0.24 Å; less sure, for charge in r²SCAN's own bands)", "in the same DFT with TiB ending in TiB, B at 0.5 Å, B₂ at 1.1 Å, Ti at 1.5 Å, which ranks 1.28 J/m² behind: electron barrier 0.23 eV, hole barrier 1.62 eV, dipole −1.35 eV and work of separation 1.05 J/m², with a bare work function of 3.84 eV for TiB and B–S nearest across (its joined cell's furthest atom, of B, moved 0.29 Å; less sure, for charge in r²SCAN's own bands)"], "bonding": "shortest distance across 2.30 Å (Ti–S, the film's atom first); contacts within 1.17 times their covalent radii and 0.7 Å of both atoms' shortest: Ti–S 19.7 per nm² at 2.30–2.76 Å, Ti–Hf 2.2 per nm² at 3.08 Å", "structure": {"cell_A": [[0.0, 6.287, 0.0], [-7.26, 0.0, 0.0], [0.0, 0.0, 50.4]], "symbols": "S Hf S S Hf S S Hf S S Hf S S Hf S S Hf S S Hf S S Hf S S Hf S S Hf S S Hf S S Hf S S Hf S S Hf S S Hf S S Hf S Ti B B B B Ti Ti Ti Ti B B B B Ti Ti Ti Ti B B B B Ti Ti Ti Ti B B B B Ti Ti Ti Ti B B B B Ti Ti Ti Ti B B B B Ti Ti Ti Ti B B B B Ti Ti Ti Ti B B B B Ti Ti Ti", "substrate_atoms": 48, "positions_from_the_learned_potential_A": [[-1.82, 1.04, 7.35], [-3.64, 6.27, 8.79], [-3.63, 2.09, 10.22], [-1.81, 1.05, 13.23], [-3.63, 6.29, 14.67], [-3.63, 2.1, 16.11], [-1.81, 1.05, 19.12], [-3.63, 6.29, 20.56], [-3.63, 2.1, 21.99], [-1.85, 1.07, 24.89], [-3.56, 0.08, 26.46], [-3.4, 2.19, 28.03], [-3.63, 4.18, 7.35], [-5.45, 3.13, 8.79], [-5.45, 5.23, 10.22], [-3.63, 4.19, 13.23], [-5.44, 3.14, 14.67], [-5.44, 5.24, 16.11], [-3.63, 4.19, 19.12], [-5.44, 3.14, 20.56], [-5.44, 5.24, 21.99], [-3.69, 4.27, 25.01], [-5.38, 3.08, 26.51], [-5.48, 5.34, 27.8], [-5.45, 1.04, 7.35], [-0.01, 6.27, 8.79], [-0.0, 2.09, 10.22], [-5.44, 1.05, 13.23], [0.0, 0.0, 14.67], [-7.26, 2.1, 16.11], [-5.44, 1.05, 19.12], [0.0, 0.0, 20.56], [-7.26, 2.1, 21.99], [-5.36, 1.07, 24.99], [-0.03, 6.24, 26.17], [-0.13, 2.01, 27.65], [-0.0, 4.18, 7.35], [-1.82, 3.13, 8.79], [-1.82, 5.23, 10.22], [-0.0, 4.19, 13.23], [-1.81, 3.14, 14.67], [-1.81, 5.24, 16.11], [-0.0, 4.19, 19.12], [-1.81, 3.14, 20.56], [-1.81, 5.24, 21.99], [-7.16, 4.12, 24.91], [-1.83, 3.22, 26.21], [-1.69, 5.23, 27.93], [-5.55, 0.7, 43.05], [-7.08, 5.42, 42.7], [-3.38, 0.7, 42.42], [-4.07, 5.41, 42.18], [-0.2, 0.7, 41.97], [-1.88, 5.42, 41.69], [-6.16, 5.41, 40.65], [-3.9, 0.7, 40.28], [-0.94, 0.7, 39.46], [-2.61, 5.42, 39.16], [-5.97, 0.7, 38.92], [-6.8, 5.41, 38.41], [-2.85, 0.7, 38.21], [-4.56, 5.41, 37.94], [-1.58, 5.42, 37.05], [-6.53, 0.69, 36.66], [-3.55, 0.7, 35.78], [-5.23, 5.42, 35.5], [-1.31, 0.7, 35.28], [-2.14, 5.42, 34.77], [-5.48, 0.7, 34.55], [-7.17, 5.42, 34.29], [-4.2, 5.42, 33.4], [-1.92, 0.7, 33.02], [-6.18, 0.69, 32.11], [-0.64, 5.42, 31.85], [-3.92, 0.7, 31.62], [-4.74, 5.42, 31.13], [-0.85, 0.72, 30.98], [-2.51, 5.42, 30.5], [-7.01, 5.41, 29.73], [-4.66, 0.7, 29.44], [-5.55, 3.84, 43.05], [-7.08, 2.27, 42.7], [-3.38, 3.84, 42.42], [-4.07, 2.27, 42.18], [-0.2, 3.84, 41.97], [-1.88, 2.27, 41.69], [-6.16, 2.27, 40.65], [-3.9, 3.84, 40.28], [-0.94, 3.84, 39.46], [-2.61, 2.27, 39.16], [-5.97, 3.84, 38.92], [-6.8, 2.27, 38.41], [-2.85, 3.84, 38.21], [-4.56, 2.27, 37.94], [-1.58, 2.28, 37.05], [-6.53, 3.84, 36.66], [-3.55, 3.85, 35.78], [-5.23, 2.27, 35.5], [-1.31, 3.84, 35.28], [-2.15, 2.28, 34.78], [-5.48, 3.85, 34.55], [-7.17, 2.27, 34.29], [-4.19, 2.27, 33.4], [-1.92, 3.85, 33.02], [-6.17, 3.86, 32.12], [-0.63, 2.28, 31.89], [-3.92, 3.85, 31.62], [-4.77, 2.28, 31.13], [-0.85, 3.84, 30.99], [-2.53, 2.26, 30.57], [-6.83, 2.31, 29.86], [-4.6, 3.84, 29.45]], "relaxed_positions_A": [[-1.82, 1.04, 7.35], [-3.64, 6.27, 8.79], [-3.63, 2.09, 10.22], [-1.81, 1.05, 13.23], [-3.63, 6.29, 14.67], [-3.63, 2.1, 16.11], [-1.81, 1.05, 19.12], [-3.63, 6.29, 20.56], [-3.63, 2.1, 21.99], [-1.86, 1.07, 24.86], [-3.59, 0.09, 26.45], [-3.39, 2.17, 28.01], [-3.63, 4.18, 7.35], [-5.45, 3.13, 8.79], [-5.45, 5.23, 10.22], [-3.63, 4.19, 13.23], [-5.44, 3.14, 14.67], [-5.44, 5.24, 16.11], [-3.63, 4.19, 19.12], [-5.44, 3.14, 20.56], [-5.44, 5.24, 21.99], [-3.72, 4.28, 25.01], [-5.41, 3.1, 26.56], [-5.5, 5.37, 27.81], [-5.45, 1.04, 7.35], [-0.01, 6.27, 8.79], [-0.0, 2.09, 10.22], [-5.44, 1.05, 13.23], [0.0, 0.0, 14.67], [-7.26, 2.1, 16.11], [-5.44, 1.05, 19.12], [0.0, 0.0, 20.56], [-7.26, 2.1, 21.99], [-5.39, 1.1, 25.0], [-0.04, 6.26, 26.2], [-0.18, 2.02, 27.66], [-0.0, 4.18, 7.35], [-1.82, 3.13, 8.79], [-1.82, 5.23, 10.22], [0.0, 4.19, 13.23], [-1.81, 3.14, 14.67], [-1.81, 5.24, 16.11], [0.0, 4.19, 19.12], [-1.81, 3.14, 20.56], [-1.81, 5.24, 21.99], [-7.22, 4.14, 24.93], [-1.88, 3.19, 26.22], [-1.71, 5.24, 27.95], [-5.54, 0.69, 43.08], [-7.08, 5.41, 42.74], [-3.37, 0.7, 42.45], [-4.07, 5.41, 42.22], [-0.2, 0.7, 42.0], [-1.87, 5.41, 41.72], [-6.16, 5.41, 40.69], [-3.9, 0.69, 40.31], [-0.93, 0.69, 39.49], [-2.61, 5.41, 39.2], [-5.97, 0.69, 38.96], [-6.8, 5.41, 38.45], [-2.84, 0.7, 38.25], [-4.55, 5.41, 37.98], [-1.57, 5.42, 37.09], [-6.53, 0.69, 36.69], [-3.55, 0.7, 35.81], [-5.23, 5.41, 35.53], [-1.31, 0.7, 35.31], [-2.15, 5.41, 34.8], [-5.47, 0.7, 34.58], [-7.16, 5.41, 34.3], [-4.19, 5.41, 33.41], [-1.91, 0.7, 33.05], [-6.16, 0.67, 32.13], [-0.62, 5.41, 31.87], [-3.92, 0.7, 31.62], [-4.73, 5.41, 31.13], [-0.84, 0.71, 31.0], [-2.49, 5.42, 30.54], [-7.01, 5.39, 29.73], [-4.64, 0.7, 29.44], [-5.54, 3.84, 43.08], [-7.08, 2.27, 42.74], [-3.37, 3.84, 42.45], [-4.07, 2.27, 42.22], [-0.2, 3.84, 42.0], [-1.87, 2.27, 41.72], [-6.16, 2.26, 40.69], [-3.9, 3.84, 40.31], [-0.93, 3.84, 39.49], [-2.61, 2.27, 39.2], [-5.97, 3.84, 38.96], [-6.8, 2.27, 38.45], [-2.84, 3.84, 38.25], [-4.55, 2.26, 37.98], [-1.57, 2.27, 37.09], [-6.53, 3.83, 36.69], [-3.55, 3.84, 35.81], [-5.23, 2.27, 35.53], [-1.31, 3.84, 35.31], [-2.15, 2.27, 34.8], [-5.47, 3.84, 34.58], [-7.16, 2.27, 34.31], [-4.19, 2.27, 33.41], [-1.9, 3.84, 33.05], [-6.16, 3.86, 32.13], [-0.61, 2.27, 31.92], [-3.91, 3.84, 31.63], [-4.76, 2.27, 31.14], [-0.84, 3.82, 31.0], [-2.51, 2.25, 30.62], [-6.85, 2.29, 29.87], [-4.57, 3.84, 29.43]], "largest_force_eV_per_A": 0.015}, "notes_on_the_results": {"warnings": ["The Fermi level has reached r²SCAN's own conduction band, whose carriers hold it back, so the barriers are less sure. The edges are read just behind the relaxed atoms."]}, "run_times": ["structure search with the learned potential PET-MAD and D3 (112 atoms): 192 s on 16 vCPUs (AMD EPYC).", "r²SCAN+rVV10 potentials and edges of a bulk crystal in our DFT code (3 atoms): 5 s on 16 vCPUs (AMD EPYC).", "HSE06 band edges of a bulk crystal in our DFT code (3 atoms): 8 s on 16 vCPUs (AMD EPYC).", "r²SCAN+rVV10 relaxation of a slab in our DFT code, 7 runs (48 to 112 atoms): 17 to 442 s each on 16 vCPUs (AMD EPYC).", "r²SCAN+rVV10 single point of a slab in our DFT code, 7 runs (48 to 112 atoms): 61 to 599 s each on 16 vCPUs (AMD EPYC, Intel Xeon)."]}